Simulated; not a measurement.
{"series": "Thermal ALD on θ-CuAl₂(101) from Cu(hfac)2", "what_changes": "the co-reactant", "about": "These values are gathered from the members' own records, and the series may have further members that aren't given here. A pair of members is compared in the methods that have both. The methods disagree on it if two put it in opposite orders, each by more than any stated margin, and it's otherwise too close to tell if one is within that margin. Signs are counted likewise. A percentage is null where the mean size is within the margin. Agreement between methods doesn't show that they're right.", "quantities": [{"quantity": "the width of the film's window of self-limited growth up to 400 °C, in K (25 for each temperature in it)", "methods_and_checks": ["Our own mean-field simulations of thermal ALD on one face of the film, every 25 °C from 50 to 650 °C, with rate constants from plane-wave DFT: rev-vdW-DF2's structures and vibrations, and each functional's single points. Doses are 10 Pa of the precursor for 2 s and 100 Pa of each co-reactant for 10 s. optB88-vdW is close kin to rev-vdW-DF2, and RPBE has no dispersion, which can give a molecule a false barrier to landing. The model has only the film's own surface and buries free carbon only where a quantity says so, so it can miss the decomposition that ends a real window. It assumes that by-products never return, so that an uphill cycle can run, that a dose of Si or B limits itself, and that just one layer of a compound film can react in a cycle, and mixes freely. It also assumes that H and a co-reactant's own species don't crowd the precursor's, though in DFT's layers they do. Many windows rest on that, so a note gives rev-vdW-DF2's value with shared crowding where it differs. Each cycle has its own list of steps, whose choice can change a carbon-bearing precursor's growth hundreds of times, and decide whether there is any. A full layer can jam, since a step's products need their whole size in it, which can give a false lack of growth. Growth can be very sensitive to those sizes: making one residue 7% smaller cut one cycle's a hundredfold, and giving fragments that differ only in H their own sizes, in place of one, moved some onsets by over 200 K, in several functionals alike. Growth counts as the film's where it's near its composition, the precursor doesn't go on depositing with its residues, and no one foreign solid stays favoured, with over one atom a nm² of its foreign elements on the face, through all the doses (in unlimited growth, the precursor's) of the last cycle, or of most of the last ones where they swing. One usually is after some dose, so a real film may be impure. Growth doesn't count as self-limited where a longer dose of the precursor, or of a co-reactant with Al or Zn, was found to raise the deposit steeply, to several layers. All four functionals put every checked deposition from a halide, a carbonyl or RuO4 too far uphill, by about half of its enthalpy's mean size, so a lack of growth, or etching, may be false even where they agree. This model missed our pass mark against published processes (70% of each outcome right, and temperatures within 50 K, better than guessing their median and 75% in order). So did an earlier version, whose cases guided its changes. It ran at its own doses, on flat faces, and is fitted to no case, but wasn't built blind to any. Growth counted, self-limited or not, at any temperature that the paper tried, unless one foreign solid stayed favoured. The figures are rev-vdW-DF2's. Its new cases are too few for a pass. Of 6 processes that grew the metal, it grew it in 3, but all of those are just old cases with one more dose. In 6 that grew an oxide or a nitride, it grew no metal, but nothing else either. For 7 precursors, its temperatures of decomposition were a mean 219 K from the published ones (42% of the absolute temperature; +162 K with its sign), or 120 K (23%; +40 K) if their carbon can become graphite, against 85 K for guessing their median. Many of the published ones are only upper bounds, and one is disputed. On the old cases, which are no test of the changes, it grew the metal in 19 of the 24 that did (RPBE in 4, and rev-vdW-DF2 in 2 if every adsorbate crowds every other), and wrongly in 3 of the 11 that didn't. It was off by 78 K (16%; +58 K) in 18 lowest reported temperatures of growth, against 47 K for guessing, and by 267 K (50%; +255 K) in 8 of decomposition, or 126 K (24%; +37 K) with graphite, against 86 K. Temperatures outside 50 to 650 °C count as those ends, and without graphite 9 of the 15 precursors didn't decompose below 650 °C. Most of the processes that grew the metal burn the ligands of Ru, Rh or Ir, and none confirms the model's growth from a chloride, or of a silicide or an aluminide. The model also missed our pass mark on published processes for Co, Cu, Ni, Pt, W and four nitrides, with no silicide or aluminide among them. They were listed beforehand, but the model was then changed after runs on closely related cycles, and a few weren't calculated. In rev-vdW-DF2 it grew the metal in 13 of 15 that did (7 if every adsorbate crowds every other, and 4 in RPBE), though two of those were only a Cu precursor's own decomposition. The count stayed at 13 until more of nitrogen's steps were added, which made it 14, but that came after these results had been seen, so the gain is no test. It grew the metal in just 2 of 12 more that had been set aside as poorer tests. It grew a conducting nitride in 2 of 10 that did, and only from 450 °C. Of 28 that gave an oxide, another nitride or nothing, it wrongly grew the conductor in 11 (4 with that crowding), and nothing in 14. With O₂ or O₃ as the only co-reactant, all 12 processes of Co, Cu, Ni and W really gave oxides, but it gave the metal in 7. It was off by a mean 122 K (23% of the absolute temperature; +89 K with its sign) in 11 lowest reported temperatures of growth, most of all on the nitrides, against 79 K for guessing their median. In 11 temperatures of decomposition, many only bounds and none on Cu or Ni, it was off by 264 K (51%; +264 K), or 135 K (26%; +84 K) with graphite, against 66 K. Those figures count as 650 °C the 2 that didn't grow below that, and the 7 that didn't decompose (1 with graphite)."], "members": [{"member": "Al(C2H5)3", "note": "As the precursor lands, a ligand already lets go of much of its hold on the metal, so its binding includes that, and its first barriers aren't those of the whole molecule. Whether a search finds such a form is partly chance, and can make similar precursors' binding differ by over 2 eV. The precursor's carbon has no sink in the model's main runs, so any that stays shuts the face, and limits the growth by assumption. A lack of deposition by the precursor alone, or a window's upper end, is therefore no sign that it's stable. In the other limit, if its carbon can also become graphite with no barrier, which may be too easy, the precursor alone still stops up to 650 °C in rev-vdW-DF2. Other residues, or fragments that don't reach bare C, can still shut the face, so that is no sign of stability either. Near or below the simulated amounts of F*, DFT's layers rebuild the face or react, so their saturation is unsure, and a real face may go on reacting.", "rev-vdW-DF2": 0.0, "r²SCAN+rVV10": 0.0, "optB88-vdW": 0.0, "RPBE": 0.0}, {"member": "Al(CH3)2Cl and then H2", "note": "As the precursor lands, a ligand already lets go of much of its hold on the metal, so its binding includes that, and its first barriers aren't those of the whole molecule. Whether a search finds such a form is partly chance, and can make similar precursors' binding differ by over 2 eV. The precursor's carbon has no sink in the model's main runs, so any that stays shuts the face, and limits the growth by assumption. A lack of deposition by the precursor alone, or a window's upper end, is therefore no sign that it's stable. In the other limit, if its carbon can also become graphite with no barrier, which may be too easy, the precursor alone still stops up to 650 °C in rev-vdW-DF2. Other residues, or fragments that don't reach bare C, can still shut the face, so that is no sign of stability either. No calculated solid limits how fast AlHCl2 can leave, so that volatility is assumed. Near or below the simulated amounts of Cu*, F* and O*, DFT's layers rebuild the face or react, so their saturation is unsure, and a real face may go on reacting.", "rev-vdW-DF2": 0.0, "r²SCAN+rVV10": 0.0, "optB88-vdW": 0.0, "RPBE": 0.0}, {"member": "Al(CH3)3", "note": "As the precursor lands, a ligand already lets go of much of its hold on the metal, so its binding includes that, and its first barriers aren't those of the whole molecule. Whether a search finds such a form is partly chance, and can make similar precursors' binding differ by over 2 eV. The precursor's carbon has no sink in the model's main runs, so any that stays shuts the face, and limits the growth by assumption. A lack of deposition by the precursor alone, or a window's upper end, is therefore no sign that it's stable. In the other limit, if its carbon can also become graphite with no barrier, which may be too easy, the precursor alone still stops up to 650 °C in rev-vdW-DF2. Other residues, or fragments that don't reach bare C, can still shut the face, so that is no sign of stability either. Near or below the simulated amounts of F*, DFT's layers rebuild the face or react, so their saturation is unsure, and a real face may go on reacting.", "rev-vdW-DF2": 0.0, "r²SCAN+rVV10": 0.0, "optB88-vdW": 0.0, "RPBE": 0.0}, {"member": "Al(CH3)3 and then H2", "note": "As the precursor lands, a ligand already lets go of much of its hold on the metal, so its binding includes that, and its first barriers aren't those of the whole molecule. Whether a search finds such a form is partly chance, and can make similar precursors' binding differ by over 2 eV. The precursor's carbon has no sink in the model's main runs, so any that stays shuts the face, and limits the growth by assumption. A lack of deposition by the precursor alone, or a window's upper end, is therefore no sign that it's stable. In the other limit, if its carbon can also become graphite with no barrier, which may be too easy, the precursor alone still stops up to 650 °C in rev-vdW-DF2. Other residues, or fragments that don't reach bare C, can still shut the face, so that is no sign of stability either. At 325 to 375 °C in RPBE the cycles don't settle, but swing, and their mean is given. Such swings need the model's uniform layer, and may not be real. Near or below the simulated amounts of F* and O*, DFT's layers rebuild the face or react, so their saturation is unsure, and a real face may go on reacting.", "rev-vdW-DF2": 0.0, "r²SCAN+rVV10": 0.0, "optB88-vdW": 0.0, "RPBE": 0.0}, {"member": "Al(CH3CH(CH2)CH3)3", "note": "As the precursor lands, a ligand already lets go of much of its hold on the metal, so its binding includes that, and its first barriers aren't those of the whole molecule. Whether a search finds such a form is partly chance, and can make similar precursors' binding differ by over 2 eV. The precursor's carbon has no sink in the model's main runs, so any that stays shuts the face, and limits the growth by assumption. A lack of deposition by the precursor alone, or a window's upper end, is therefore no sign that it's stable. In the other limit, if its carbon can also become graphite with no barrier, which may be too easy, the precursor alone still stops up to 650 °C in rev-vdW-DF2. Other residues, or fragments that don't reach bare C, can still shut the face, so that is no sign of stability either. Near or below the simulated amounts of F*, DFT's layers rebuild the face or react, so their saturation is unsure, and a real face may go on reacting.", "rev-vdW-DF2": 0.0, "r²SCAN+rVV10": 0.0, "optB88-vdW": 0.0, "RPBE": 0.0}, {"member": "Al(N(CH3)2)3 and then H2", "note": "As the precursor lands, a ligand already lets go of much of its hold on the metal, so its binding includes that, and its first barriers aren't those of the whole molecule. Whether a search finds such a form is partly chance, and can make similar precursors' binding differ by over 2 eV. The precursor's carbon has no sink in the model's main runs, so any that stays shuts the face, and limits the growth by assumption. A lack of deposition by the precursor alone, or a window's upper end, is therefore no sign that it's stable. In the other limit, if its carbon can also become graphite with no barrier, which may be too easy, the precursor alone still stops up to 650 °C in rev-vdW-DF2. Other residues, or fragments that don't reach bare C, can still shut the face, so that is no sign of stability either. Near or below the simulated amounts of F* and O*, DFT's layers rebuild the face or react, so their saturation is unsure, and a real face may go on reacting.", "rev-vdW-DF2": 0.0, "r²SCAN+rVV10": 0.0, "optB88-vdW": 0.0, "RPBE": 0.0}, {"member": "AlCl3 and then H2", "note": "As the precursor lands, a ligand already lets go of much of its hold on the metal, so its binding includes that, and its first barriers aren't those of the whole molecule. Whether a search finds such a form is partly chance, and can make similar precursors' binding differ by over 2 eV. The precursor's carbon has no sink in the model's main runs, so any that stays shuts the face, and limits the growth by assumption. A lack of deposition by the precursor alone, or a window's upper end, is therefore no sign that it's stable. In the other limit, if its carbon can also become graphite with no barrier, which may be too easy, the precursor alone still stops up to 650 °C in rev-vdW-DF2. Other residues, or fragments that don't reach bare C, can still shut the face, so that is no sign of stability either. Near or below the simulated amounts of Cu*, F* and O*, DFT's layers rebuild the face or react, so their saturation is unsure, and a real face may go on reacting.", "rev-vdW-DF2": 0.0, "r²SCAN+rVV10": 0.0, "optB88-vdW": 0.0, "RPBE": 0.0}, {"member": "AlH(CH3)2", "note": "As the precursor lands, a ligand already lets go of much of its hold on the metal, so its binding includes that, and its first barriers aren't those of the whole molecule. Whether a search finds such a form is partly chance, and can make similar precursors' binding differ by over 2 eV. The precursor's carbon has no sink in the model's main runs, so any that stays shuts the face, and limits the growth by assumption. A lack of deposition by the precursor alone, or a window's upper end, is therefore no sign that it's stable. In the other limit, if its carbon can also become graphite with no barrier, which may be too easy, the precursor alone still stops up to 650 °C in rev-vdW-DF2. Other residues, or fragments that don't reach bare C, can still shut the face, so that is no sign of stability either. Near or below the simulated amounts of F* and O*, DFT's layers rebuild the face or react, so their saturation is unsure, and a real face may go on reacting.", "rev-vdW-DF2": 0.0, "r²SCAN+rVV10": 0.0, "optB88-vdW": 0.0, "RPBE": 0.0}, {"member": "AlH3(N(CH3)3)", "note": "As the precursor lands, a ligand already lets go of much of its hold on the metal, so its binding includes that, and its first barriers aren't those of the whole molecule. Whether a search finds such a form is partly chance, and can make similar precursors' binding differ by over 2 eV. The precursor's carbon has no sink in the model's main runs, so any that stays shuts the face, and limits the growth by assumption. A lack of deposition by the precursor alone, or a window's upper end, is therefore no sign that it's stable. In the other limit, if its carbon can also become graphite with no barrier, which may be too easy, the precursor alone still stops up to 650 °C in rev-vdW-DF2. Other residues, or fragments that don't reach bare C, can still shut the face, so that is no sign of stability either. In r²SCAN+rVV10 the equations couldn't be integrated at some temperatures up to 400 °C, which count as giving no growth. Near or below the simulated amounts of F* and O*, DFT's layers rebuild the face or react, so their saturation is unsure, and a real face may go on reacting.", "rev-vdW-DF2": 0.0, "r²SCAN+rVV10": 0.0, "optB88-vdW": 0.0, "RPBE": 0.0}, {"member": "AlI3 and then H2", "note": "As the precursor lands, a ligand already lets go of much of its hold on the metal, so its binding includes that, and its first barriers aren't those of the whole molecule. Whether a search finds such a form is partly chance, and can make similar precursors' binding differ by over 2 eV. The precursor's carbon has no sink in the model's main runs, so any that stays shuts the face, and limits the growth by assumption. A lack of deposition by the precursor alone, or a window's upper end, is therefore no sign that it's stable. In the other limit, if its carbon can also become graphite with no barrier, which may be too easy, the precursor alone still stops up to 650 °C in rev-vdW-DF2. Other residues, or fragments that don't reach bare C, can still shut the face, so that is no sign of stability either. Up to 400 °C the film is etched as CuI in only some functionals (350 to 400 °C in RPBE), so that may be their error. At 350 °C that gas's vapour pressure is about 1e-5 Pa in rev-vdW-DF2, 1e-9 Pa in r²SCAN+rVV10, 1e-6 Pa in optB88-vdW and 1e2 Pa in RPBE. Near or below the simulated amounts of Cu*, F*, I* and O*, DFT's layers rebuild the face or react, so their saturation is unsure, and a real face may go on reacting.", "rev-vdW-DF2": 0.0, "r²SCAN+rVV10": 0.0, "optB88-vdW": 0.0, "RPBE": 0.0}], "agreement": {"margin": 25.0, "all methods but RPBE": {"on_each_member's_sign": {"agree": 0, "disagree": 0, "too_close_to_tell": 10}, "on_each_pair's_order": {"agree": 0, "disagree": 0, "too_close_to_tell": 45}}, "all methods": {"on_each_member's_sign": {"agree": 0, "disagree": 0, "too_close_to_tell": 10}, "on_each_pair's_order": {"agree": 0, "disagree": 0, "too_close_to_tell": 45}}, "r²SCAN+rVV10 against rev-vdW-DF2": {"on_each_member's_sign": {"agree": 0, "disagree": 0, "too_close_to_tell": 10}, "on_each_pair's_order": {"agree": 0, "disagree": 0, "too_close_to_tell": 45}, "mean_difference": 0.0, "mean_absolute_difference_as_percent_of_the_mean_size": null, "mean_absolute_difference_in_changes_between_members_as_percent_of_their_mean_size": null}, "optB88-vdW against rev-vdW-DF2": {"on_each_member's_sign": {"agree": 0, "disagree": 0, "too_close_to_tell": 10}, "on_each_pair's_order": {"agree": 0, "disagree": 0, "too_close_to_tell": 45}, "mean_difference": 0.0, "mean_absolute_difference_as_percent_of_the_mean_size": null, "mean_absolute_difference_in_changes_between_members_as_percent_of_their_mean_size": null}, "RPBE against rev-vdW-DF2": {"on_each_member's_sign": {"agree": 0, "disagree": 0, "too_close_to_tell": 10}, "on_each_pair's_order": {"agree": 0, "disagree": 0, "too_close_to_tell": 45}, "mean_difference": 0.0, "mean_absolute_difference_as_percent_of_the_mean_size": null, "mean_absolute_difference_in_changes_between_members_as_percent_of_their_mean_size": null}}}]}